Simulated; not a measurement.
{"material": "Amm2 BaTiO₃(010) on Cmcm Al₂TiO₅(010)", "family": "junctions of semiconductors and insulators", "design": {"substrate": "Al2TiO5", "film": "BaTiO3 Amm2", "fit": 1}, "method": "One abrupt interface between two stoichiometric slabs in vacuum, at 0 K, with the film strained to the substrate. Indices are on the axes of each space group's standard setting. Each crystal was relaxed beforehand in r²SCAN+rVV10 in VASP. The learned potential PET-MAD ranked its faces and endings, and with D3 chose the arrangement, and but for magnetic metals and some other magnets set the film's thinning and inner displacements and each slab's far face, which DFT holds as they are. r²SCAN+rVV10 in our DFT code (PAW, 480 eV, dipole correction) relaxed up to 6 Å on each side of the interface, and the same atoms of each slab alone, for up to three pairs of endings. The values are those of the pair with the highest work of separation less the cost of its two cuts, which is the potential's less what the bare slabs gain in DFT. Band edges are those of the unstrained bulk crystals in HSE06, plus any spin–orbit shift from r²SCAN in VASP, lined up by the atoms' potentials in each slab's middle, and followed to the interface along any field there.", "check_against_measurements": {"summary": "The valence offsets were compared with published measurements on 103 pairs, whatever face was measured, and the conduction offsets on 40, many of them derived from measured gaps. They were 0.91 and 0.93 eV off (root mean square). Half of the valence offsets were within 0.38 eV, but 19 missed by over 1 eV, and the worst by 3.9 eV. Sorted afterwards, those with a face that is said to be made neutral by a partly filled plane, or with a warning of a field, did no better than predicting no change, and those with a gap of over 6 eV were about 1.2 eV off. The work and the dipole are unchecked. About a fifth of the library was added after this comparison: most of its magnets, ordered alloys and semimetals, every crystal of over 24 atoms, and those with Pr, Nd or a noble gas.", "properties": {"valence offset": {"bar": "missed, with a mean error in a change of 0.92 eV, against a bar of 0.35 and 1.76 for predicting no change", "least_change_taken_as_resolved": "0.95 eV"}, "conduction offset": {"bar": "missed, with a mean error in a change of 0.70 eV, against a bar of 0.35 and 1.42 for predicting no change", "least_change_taken_as_resolved": "0.95 eV"}}}, "known_limit": "Our DFT code often warns that a k-mesh, which is shifted off Γ, lacks the crystal's symmetry. For 107 bulk crystals with that warning, the HSE06 gaps were within 0.1 eV of VASP's. Its effect on the slabs is untested.", "warnings": ["Nothing tests how far the two crystals would react in time, or whether this interface could be grown. Other faces, endings or oxygen contents can give very different values."], "caution": "Some of these results are doubtful; see the notes after them.", "substrate": {"formula": "Al2TiO5", "space_group": "Cmcm", "lattice_lengths_A": [3.59, 9.327, 9.641], "face": "(010)", "cells_in_the_ending": 1, "outer_planes_before_relaxing": "O₂, Al₂ at 0.9 Å, TiO₂ at 1.3 Å, O₂ at 1.9 Å", "on_the_relaxed_bare_face": "each element's outermost atom lies at a depth of 0.0 Å for O, 1.0 Å for Ti and 1.1 Å for Al", "hse06_gap_eV": 4.72, "r2scan_rvv10_gap_without_spin_orbit_coupling_eV": 3.43, "spin_orbit_coupling_included": false, "bare_ionisation_energy_eV": 9.01, "bare_electron_affinity_eV": 4.29}, "film": {"formula": "BaTiO3", "space_group": "Amm2", "lattice_lengths_A": [3.972, 5.668, 5.683], "face": "(010)", "cells_in_the_ending": 1, "outer_planes_before_relaxing": "O, BaTiO at 1.4 Å, O₂ at 2.8 Å (the cut goes through a plane of O₂, and leaves it partly filled, with O)", "on_the_relaxed_bare_face": "each element's outermost atom lies at a depth of 0.0 Å for O, 1.0 Å for Ba and 1.2 Å for Ti", "note": "The lattice lengths are the unstrained crystal's, and the bare levels the strained film's.", "hse06_gap_eV": 3.52, "r2scan_rvv10_gap_without_spin_orbit_coupling_eV": 2.44, "spin_orbit_coupling_included": true, "bare_ionisation_energy_eV": 6.94, "bare_electron_affinity_eV": 3.42}, "fit": "3 cells of BaTiO₃(010) on 2 of Al₂TiO₅(010), with [10-1] along [100], in 69.2 Å² and 233 atoms; the film is strained by +3.6% and −1.4% in the plane and +0.2% along its normal", "values": {"valence_offset_eV": 0.4, "conduction_offset_eV": -0.81, "work_of_separation_J_per_m2": 1.35, "shortest_distance_across_A": 1.84, "interface_dipole_eV": -1.68, "alignment": "straddling (type I), with the lower conduction edge in BaTiO₃ and the higher valence edge in BaTiO₃"}, "standard_errors": {}, "definitions": {"valence_offset_eV": "The film's valence edge less the substrate's.", "conduction_offset_eV": "The film's conduction edge less the substrate's.", "work_of_separation_J_per_m2": "The energy to part the interface into two relaxed slabs, with the film still strained.", "shortest_distance_across_A": "The shortest distance between an atom of the substrate and one of the film.", "interface_dipole_eV": "How far joining raises the film's levels against the substrate's, from where a common vacuum level puts them."}, "search": ["the learned potential PET-MAD, with D3's dispersion, relaxed 32 placings, and has a work of separation of 1.47 J/m² for this one", "Al₂TiO₅ ends, before relaxing and in one cell of its face, in O₂, Al₂ at 0.9 Å, TiO₂ at 1.3 Å, O₂ at 1.9 Å", "BaTiO₃ ends, before relaxing and in one cell of its face, in O, BaTiO at 1.4 Å, O₂ at 2.8 Å (the cut goes through a plane of O₂, and leaves it partly filled, with O)"], "other_endings": [], "bonding": "shortest distance across 1.84 Å (O–Al, the film's atom first); contacts within 1.17 times their covalent radii and 0.7 Å of both atoms' shortest: O–Al 2.9 per nm² at 1.84–1.85 Å, O–Ti 1.4 per nm² at 2.01 Å, Ti–O 2.9 per nm² at 2.19–2.26 Å, Ba–O 7.2 per nm² at 2.43–3.27 Å, Ba–Al 1.4 per nm² at 3.36 Å", "structure": {"cell_A": [[7.18, 0.0, 0.0], [0.0, 9.641, 0.0], [0.0, 0.0, 51.2]], "symbols": "O O Al Al Ti O O O O O O Ti Al Al O O O O Al Al Ti O O O O O O Ti Al Al O O O O Al Al Ti O O O O O O Ti Al Al O O O O Al Al Ti O O O O O O Ti Al Al O O O O Al Al Ti O O O O O O Ti Al Al O O O O Al Al Ti O O O O O O Ti Al Al O O O O Al Al Ti O O O O O O Ti Al Al O O O O Al Al Ti O O O O O O Ti Al Al O O O Ba Ti O O O Ba Ti O O O Ba Ti O O O Ba Ti O O O Ba Ti O O O Ba Ti O O O Ba Ti O O O Ba Ti O O O Ba Ti O O O Ba Ti O O O Ba Ti O O O Ba Ti O O O Ba Ti O O O Ba Ti O O O Ba Ti O O O Ba Ti O O O Ba Ti O O O Ba Ti O O O Ba Ti O O O Ba Ti O O O Ba Ti O O", "substrate_atoms": 128, "positions_from_the_learned_potential_A": [[3.59, 3.85, 6.56], [3.59, 0.97, 6.56], [3.59, 9.21, 7.64], [3.59, 5.26, 7.64], [7.18, 2.41, 7.58], [1.79, 5.52, 7.83], [1.79, 8.95, 7.83], [7.18, 7.23, 8.28], [1.79, 2.41, 8.52], [3.59, 4.2, 9.14], [3.59, 0.62, 9.14], [1.79, 7.23, 9.1], [1.79, 0.65, 9.51], [1.79, 4.17, 9.51], [1.79, 5.93, 10.38], [1.79, 8.53, 10.38], [1.79, 3.68, 11.25], [1.79, 1.14, 11.25], [1.8, 9.1, 12.12], [1.8, 5.36, 12.12], [1.8, 2.41, 12.54], [0.0, 5.46, 12.56], [0.0, 9.0, 12.56], [1.8, 7.23, 13.0], [0.0, 2.41, 13.29], [1.8, 4.18, 13.73], [1.8, 0.64, 13.73], [0.0, 7.23, 13.75], [0.0, 0.54, 14.17], [0.0, 4.28, 14.17], [0.0, 5.95, 15.06], [0.0, 8.51, 15.06], [3.59, 3.69, 15.89], [3.59, 1.13, 15.89], [3.59, 9.1, 16.79], [3.59, 5.36, 16.79], [0.0, 2.41, 17.2], [1.8, 5.46, 17.22], [1.8, 9.0, 17.22], [0.0, 7.23, 17.67], [1.8, 2.41, 17.95], [3.59, 4.18, 18.39], [3.59, 0.64, 18.39], [1.8, 7.23, 18.42], [1.8, 0.54, 18.83], [1.8, 4.28, 18.83], [1.8, 5.96, 19.7], [1.76, 8.5, 19.72], [1.77, 3.75, 20.59], [1.77, 1.11, 20.56], [1.74, 9.01, 21.46], [1.82, 5.51, 21.43], [1.82, 2.41, 21.81], [0.04, 5.5, 21.92], [7.16, 9.05, 21.93], [1.79, 7.23, 22.37], [3.64, 2.35, 22.51], [1.82, 3.97, 23.2], [1.82, 0.74, 23.05], [7.08, 7.17, 23.53], [0.03, 0.58, 23.48], [0.05, 4.31, 23.28], [0.34, 5.6, 24.58], [0.5, 8.62, 24.36], [7.18, 3.85, 6.56], [7.18, 0.97, 6.56], [7.18, 9.21, 7.64], [7.18, 5.26, 7.64], [3.59, 2.41, 7.58], [5.38, 5.52, 7.83], [5.38, 8.95, 7.83], [3.59, 7.23, 8.28], [5.38, 2.41, 8.52], [7.18, 4.2, 9.14], [7.18, 0.62, 9.14], [5.38, 7.23, 9.1], [5.38, 0.65, 9.51], [5.38, 4.17, 9.51], [5.38, 5.93, 10.38], [5.38, 8.53, 10.38], [5.38, 3.68, 11.25], [5.38, 1.14, 11.25], [5.39, 9.1, 12.12], [5.39, 5.36, 12.12], [5.39, 2.41, 12.54], [3.59, 5.46, 12.56], [3.59, 9.0, 12.56], [5.39, 7.23, 13.0], [3.59, 2.41, 13.29], [5.39, 4.18, 13.73], [5.39, 0.64, 13.73], [3.59, 7.23, 13.75], [3.59, 0.54, 14.17], [3.59, 4.28, 14.17], [3.59, 5.95, 15.06], [3.59, 8.51, 15.06], [7.18, 3.69, 15.89], [7.18, 1.13, 15.89], [7.18, 9.1, 16.79], [7.18, 5.36, 16.79], [3.59, 2.41, 17.2], [5.39, 5.46, 17.22], [5.39, 9.0, 17.22], [3.59, 7.23, 17.67], [5.39, 2.41, 17.95], [7.18, 4.18, 18.39], [7.18, 0.64, 18.39], [5.39, 7.23, 18.42], [5.39, 0.54, 18.83], [5.39, 4.28, 18.83], [5.39, 5.96, 19.73], [5.4, 8.5, 19.71], [5.42, 3.71, 20.57], [5.41, 1.08, 20.6], [5.42, 8.98, 21.45], [5.38, 5.43, 21.48], [5.4, 2.41, 21.8], [3.58, 5.4, 21.86], [3.6, 8.99, 21.81], [5.39, 7.22, 22.42], [7.17, 2.43, 22.61], [5.43, 4.2, 23.11], [5.37, 0.62, 23.26], [3.56, 7.23, 23.19], [3.57, 0.47, 23.27], [3.62, 4.2, 23.52], [3.45, 5.84, 24.29], [3.43, 8.63, 24.37], [5.57, 7.07, 44.64], [3.18, 6.24, 43.59], [6.52, 6.31, 43.41], [5.72, 4.56, 43.49], [5.64, 7.0, 41.99], [0.94, 5.36, 42.14], [5.54, 4.6, 40.62], [1.83, 4.62, 40.69], [3.25, 6.23, 40.68], [0.86, 5.38, 39.27], [5.65, 6.99, 39.22], [3.14, 6.26, 37.83], [6.66, 6.31, 37.83], [5.61, 4.6, 37.83], [5.65, 6.99, 36.43], [0.87, 5.38, 36.38], [5.54, 4.65, 34.99], [1.87, 4.7, 34.99], [3.22, 6.2, 34.99], [0.86, 5.38, 33.59], [5.65, 6.99, 33.54], [3.14, 6.26, 32.15], [6.66, 6.31, 32.15], [5.61, 4.6, 32.15], [5.67, 7.01, 30.78], [0.84, 5.39, 30.7], [5.59, 4.67, 29.39], [1.83, 4.65, 29.31], [3.27, 6.21, 29.4], [0.94, 5.42, 27.91], [5.6, 7.04, 27.87], [3.11, 6.46, 26.61], [6.65, 6.46, 26.46], [5.79, 4.65, 26.56], [5.73, 7.22, 25.13], [0.78, 0.64, 44.64], [5.58, 9.46, 43.59], [1.74, 9.53, 43.41], [0.93, 7.77, 43.49], [0.85, 0.57, 41.99], [3.33, 8.58, 42.14], [0.76, 7.82, 40.62], [4.22, 7.83, 40.69], [5.64, 9.45, 40.68], [3.26, 8.59, 39.27], [0.87, 0.56, 39.22], [5.54, 9.47, 37.83], [1.87, 9.52, 37.83], [0.83, 7.81, 37.83], [0.86, 0.56, 36.43], [3.26, 8.59, 36.38], [0.75, 7.86, 34.99], [4.26, 7.92, 34.99], [5.61, 9.42, 34.99], [3.26, 8.59, 33.59], [0.87, 0.56, 33.54], [5.54, 9.47, 32.15], [1.87, 9.52, 32.15], [0.83, 7.81, 32.15], [0.85, 0.59, 30.75], [3.24, 8.62, 30.78], [0.76, 7.88, 29.31], [4.24, 7.86, 29.39], [5.61, 9.47, 29.38], [3.31, 8.61, 28.08], [0.56, 0.57, 27.83], [5.1, 9.5, 26.28], [1.2, 9.64, 26.16], [0.84, 7.77, 26.67], [0.07, 1.21, 25.22], [3.18, 3.86, 44.64], [0.79, 3.03, 43.59], [4.13, 3.1, 43.41], [3.32, 1.34, 43.49], [3.25, 3.78, 41.99], [5.72, 2.15, 42.14], [3.15, 1.39, 40.62], [6.61, 1.4, 40.69], [0.86, 3.02, 40.68], [5.65, 2.17, 39.27], [3.26, 3.77, 39.22], [0.75, 3.04, 37.83], [4.26, 3.1, 37.83], [3.22, 1.38, 37.83], [3.26, 3.77, 36.43], [5.65, 2.17, 36.38], [3.14, 1.44, 34.99], [6.66, 1.49, 34.99], [0.83, 2.99, 34.99], [5.65, 2.17, 33.59], [3.26, 3.77, 33.54], [0.75, 3.04, 32.15], [4.26, 3.1, 32.15], [3.22, 1.38, 32.15], [3.25, 3.77, 30.76], [5.65, 2.22, 30.63], [3.05, 1.39, 29.24], [6.59, 1.37, 29.24], [0.87, 3.03, 29.23], [5.49, 2.12, 27.79], [3.28, 3.87, 27.82], [1.15, 3.26, 26.24], [4.58, 3.34, 26.67], [2.68, 0.95, 26.24], [3.75, 3.25, 25.09]], "relaxed_positions_A": [[3.59, 3.85, 6.56], [3.59, 0.97, 6.56], [3.59, 9.21, 7.64], [3.59, 5.26, 7.64], [7.18, 2.41, 7.58], [1.79, 5.52, 7.83], [1.79, 8.95, 7.83], [7.18, 7.23, 8.28], [1.79, 2.41, 8.52], [3.59, 4.2, 9.14], [3.59, 0.62, 9.14], [1.79, 7.23, 9.1], [1.79, 0.65, 9.51], [1.79, 4.17, 9.51], [1.79, 5.93, 10.38], [1.79, 8.53, 10.38], [1.79, 3.68, 11.25], [1.79, 1.14, 11.25], [1.8, 9.1, 12.12], [1.8, 5.36, 12.12], [1.8, 2.41, 12.54], [0.0, 5.46, 12.56], [0.0, 9.0, 12.56], [1.8, 7.23, 13.0], [0.0, 2.41, 13.29], [1.8, 4.18, 13.73], [1.8, 0.64, 13.73], [0.0, 7.23, 13.75], [0.0, 0.54, 14.17], [0.0, 4.28, 14.17], [0.0, 5.95, 15.06], [0.0, 8.51, 15.06], [3.59, 3.69, 15.89], [3.59, 1.13, 15.89], [3.59, 9.1, 16.79], [3.59, 5.36, 16.79], [0.0, 2.41, 17.2], [1.8, 5.46, 17.22], [1.8, 9.0, 17.22], [0.0, 7.23, 17.67], [1.8, 2.41, 17.95], [3.59, 4.18, 18.39], [3.59, 0.64, 18.39], [1.8, 7.23, 18.42], [1.8, 0.54, 18.83], [1.8, 4.28, 18.83], [1.8, 5.96, 19.7], [1.76, 8.5, 19.72], [1.77, 3.74, 20.58], [1.77, 1.11, 20.55], [1.74, 9.01, 21.46], [1.82, 5.5, 21.44], [1.82, 2.41, 21.82], [0.03, 5.49, 21.93], [7.16, 9.06, 21.93], [1.8, 7.22, 22.36], [3.64, 2.35, 22.51], [1.82, 3.98, 23.17], [1.83, 0.74, 23.05], [7.04, 7.16, 23.59], [0.04, 0.57, 23.49], [0.05, 4.31, 23.28], [0.34, 5.59, 24.6], [0.51, 8.62, 24.36], [7.18, 3.85, 6.56], [7.18, 0.97, 6.56], [7.18, 9.21, 7.64], [7.18, 5.26, 7.64], [3.59, 2.41, 7.58], [5.38, 5.52, 7.83], [5.38, 8.95, 7.83], [3.59, 7.23, 8.28], [5.38, 2.41, 8.52], [7.18, 4.2, 9.14], [7.18, 0.62, 9.14], [5.38, 7.23, 9.1], [5.38, 0.65, 9.51], [5.38, 4.17, 9.51], [5.38, 5.93, 10.38], [5.38, 8.53, 10.38], [5.38, 3.68, 11.25], [5.38, 1.14, 11.25], [5.39, 9.1, 12.12], [5.39, 5.36, 12.12], [5.39, 2.41, 12.54], [3.59, 5.46, 12.56], [3.59, 9.0, 12.56], [5.39, 7.23, 13.0], [3.59, 2.41, 13.29], [5.39, 4.18, 13.73], [5.39, 0.64, 13.73], [3.59, 7.23, 13.75], [3.59, 0.54, 14.17], [3.59, 4.28, 14.17], [3.59, 5.95, 15.06], [3.59, 8.51, 15.06], [7.18, 3.69, 15.89], [7.18, 1.13, 15.89], [7.18, 9.1, 16.79], [7.18, 5.36, 16.79], [3.59, 2.41, 17.2], [5.39, 5.46, 17.22], [5.39, 9.0, 17.22], [3.59, 7.23, 17.67], [5.39, 2.41, 17.95], [7.18, 4.18, 18.39], [7.18, 0.64, 18.39], [5.39, 7.23, 18.42], [5.39, 0.54, 18.83], [5.39, 4.28, 18.83], [5.39, 5.96, 19.73], [5.41, 8.5, 19.72], [5.43, 3.71, 20.57], [5.41, 1.09, 20.59], [5.42, 8.99, 21.46], [5.38, 5.42, 21.48], [5.41, 2.4, 21.82], [3.59, 5.4, 21.86], [3.6, 9.0, 21.81], [5.39, 7.22, 22.42], [7.17, 2.43, 22.62], [5.43, 4.2, 23.11], [5.37, 0.62, 23.24], [3.55, 7.22, 23.18], [3.57, 0.46, 23.29], [3.62, 4.21, 23.53], [3.45, 5.84, 24.3], [3.45, 8.62, 24.38], [5.55, 7.09, 44.65], [3.16, 6.26, 43.6], [6.5, 6.33, 43.42], [5.69, 4.57, 43.5], [5.62, 7.01, 41.99], [0.91, 5.38, 42.15], [5.52, 4.62, 40.63], [1.8, 4.63, 40.7], [3.23, 6.25, 40.69], [0.84, 5.39, 39.28], [5.63, 7.0, 39.23], [3.12, 6.27, 37.84], [6.63, 6.32, 37.84], [5.59, 4.61, 37.83], [5.63, 7.0, 36.44], [0.84, 5.39, 36.39], [5.51, 4.66, 35.0], [1.85, 4.72, 35.0], [3.2, 6.22, 35.0], [0.84, 5.39, 33.6], [5.63, 7.0, 33.55], [3.12, 6.27, 32.16], [6.63, 6.32, 32.16], [5.59, 4.61, 32.16], [5.65, 7.03, 30.78], [0.82, 5.4, 30.7], [5.57, 4.68, 29.4], [1.82, 4.66, 29.33], [3.25, 6.22, 29.4], [0.92, 5.43, 27.9], [5.59, 7.04, 27.88], [3.1, 6.47, 26.62], [6.66, 6.44, 26.5], [5.76, 4.64, 26.58], [5.76, 7.21, 25.13], [0.76, 0.66, 44.65], [5.55, 9.47, 43.6], [1.71, 9.54, 43.42], [0.91, 7.78, 43.5], [0.83, 0.58, 41.99], [3.31, 8.59, 42.15], [0.73, 7.83, 40.63], [4.2, 7.84, 40.7], [5.62, 9.46, 40.69], [3.23, 8.61, 39.28], [0.84, 0.57, 39.23], [5.51, 9.48, 37.84], [1.85, 9.54, 37.84], [0.8, 7.82, 37.83], [0.84, 0.57, 36.44], [3.24, 8.61, 36.39], [0.73, 7.88, 35.0], [4.24, 7.93, 35.0], [5.59, 9.43, 35.0], [3.23, 8.61, 33.6], [0.84, 0.57, 33.55], [5.51, 9.48, 32.16], [1.85, 9.54, 32.16], [0.8, 7.82, 32.16], [0.82, 0.61, 30.75], [3.22, 8.63, 30.79], [0.74, 7.89, 29.32], [4.22, 7.87, 29.41], [5.6, 9.47, 29.39], [3.31, 8.61, 28.09], [0.56, 0.59, 27.84], [5.11, 9.49, 26.31], [1.2, 9.64, 26.18], [0.83, 7.77, 26.68], [0.06, 1.2, 25.22], [3.15, 3.87, 44.65], [0.77, 3.04, 43.6], [4.11, 3.11, 43.42], [3.3, 1.36, 43.5], [3.22, 3.8, 41.99], [5.7, 2.16, 42.15], [3.13, 1.4, 40.63], [6.59, 1.42, 40.7], [0.83, 3.03, 40.69], [5.63, 2.18, 39.28], [3.24, 3.79, 39.23], [0.73, 3.06, 37.84], [4.24, 3.11, 37.84], [3.2, 1.4, 37.83], [3.23, 3.79, 36.44], [5.63, 2.18, 36.39], [3.12, 1.45, 35.0], [6.63, 1.5, 35.0], [0.8, 3.0, 35.0], [5.63, 2.18, 33.6], [3.24, 3.79, 33.55], [0.73, 3.06, 32.16], [4.24, 3.11, 32.16], [3.2, 1.4, 32.16], [3.22, 3.79, 30.77], [5.62, 2.23, 30.64], [3.03, 1.39, 29.25], [6.58, 1.38, 29.26], [0.85, 3.05, 29.23], [5.47, 2.12, 27.8], [3.26, 3.88, 27.83], [1.11, 3.24, 26.29], [4.55, 3.34, 26.67], [2.69, 0.95, 26.25], [3.72, 3.25, 25.09]], "largest_force_eV_per_A": 0.059}, "notes_on_the_results": {"warnings": ["In the slab of BaTiO₃, the elements' potentials have shifted from the bulk's by amounts that differ by 0.28 eV, and their mean places its edges.", "BaTiO₃'s bare levels, and so the dipole, are those of its partly filled plane, and may be far from a real surface's. So may the line-up, where the crystals hardly bond."]}, "run_times": ["structure search with the learned potential PET-MAD and D3 (233 atoms): 614 s on 16 vCPUs (Intel Xeon).", "r²SCAN+rVV10 potentials and edges of a bulk crystal in our DFT code, 2 runs (5 to 16 atoms): 7 to 17 s each on 16 vCPUs (AMD EPYC, Intel Xeon).", "HSE06 band edges of a bulk crystal in our DFT code, 2 runs (5 to 16 atoms): 11 to 19 s each on 16 vCPUs (AMD EPYC, Intel Xeon).", "r²SCAN+rVV10 relaxation of a slab in our DFT code, 3 runs (105 to 233 atoms): 50 to 397 s each on 16 vCPUs (AMD EPYC).", "r²SCAN+rVV10 single point of a slab in our DFT code, 3 runs (105 to 233 atoms): 38 to 312 s each on 16 vCPUs (AMD EPYC, Intel Xeon)."]}